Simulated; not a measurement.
{"material": "amorphous Sb₂₀As₁₃Se₆₇", "family": "chalcogenide glasses", "design": {"Ge": 0, "As": 13, "Sb": 20, "Si": 0, "Ga": 0, "chalcogens": {"Se": 100}}, "nominal_atomic_percent": {"Sb": 20, "As": 13, "Se": 67.0}, "method": "One small cell of this glass. Two learned potentials were used, both NEPs fitted to r²SCAN-D3. The second is the first, fitted further with 1,739 structures of Sb with S, Se or Te. The second quenched this cell from the melt, at the density of its own larger glasses. The first's quench, which is also among the runs, only gave the glass's own record its density. r²SCAN-D3 in the DFT code relaxed the atoms without spin, with the volume held, and HSE06 was run on the result. A gap lies between a cell's highest filled and lowest empty levels at Γ. The gap without tail states leaves about four orbitals per hundred atoms out of each band. The formation energy is from the elements' crystals, with no correction. The quench is many orders of magnitude faster than any real melt's, and the glass has no hydrogen or pores, so a deposited film may be denser or lighter. This composition may crystallise or unmix when it is really melted. The potentials' structures are approximate, which can leave the gaps a little too narrow, and the second's haven't been compared with measurements. No glass with Sb and without Ge was compared with measurements.", "check_against_measurements": "None of these values has been checked against measurements.", "atoms_in_the_cell": {"As": 10, "Sb": 16, "Se": 53}, "shows_crystalline_order": false, "formation_energy_ev_per_atom": -0.105, "r2scan_gap_ev": null, "r2scan_gap_without_tail_states_ev": 1.769, "hse06_gap_ev": null, "hse06_gap_without_tail_states_ev": 2.216, "relaxation": {"converged": true, "largest_force_left_ev_per_angstrom": 0.042}, "structure_from_the_learned_potential": {"cubic_cell_side_angstrom": 13.349, "positions_angstrom": {"As": [[7.995, 12.62, 12.892], [6.996, 8.635, 9.37], [5.124, 3.918, 3.595], [0.98, 2.363, 0.135], [1.09, 10.582, 12.028], [8.671, 5.909, 9.422], [12.93, 6.614, 5.648], [4.358, 11.75, 5.803], [3.686, 9.244, 9.233], [7.701, 10.111, 2.139]], "Sb": [[3.049, 6.814, 6.724], [3.845, 5.131, 10.058], [7.149, 13.334, 9.482], [5.884, 6.334, 13.189], [0.909, 0.32, 9.013], [0.825, 3.876, 7.772], [7.968, 0.283, 4.725], [11.205, 11.126, 10.495], [9.259, 8.282, 6.161], [11.84, 8.381, 0.343], [10.489, 0.822, 7.913], [9.037, 4.299, 3.419], [2.263, 6.217, 0.958], [11.058, 12.1, 1.519], [3.708, 2.044, 6.625], [11.431, 5.295, 11.459]], "Se": [[2.264, 4.654, 5.501], [4.303, 13.089, 7.786], [9.496, 0.693, 0.813], [9.029, 9.555, 8.479], [9.628, 5.959, 13.279], [12.262, 0.885, 3.681], [7.347, 2.444, 8.485], [12.985, 12.536, 11.865], [9.752, 3.861, 10.14], [10.29, 1.624, 4.778], [2.899, 12.549, 0.722], [10.671, 7.188, 9.921], [2.196, 10.591, 5.828], [11.809, 8.522, 6.629], [4.416, 4.633, 1.27], [2.067, 12.954, 2.905], [3.061, 1.245, 12.922], [2.963, 7.822, 3.303], [9.662, 0.233, 10.37], [11.942, 4.697, 6.662], [9.4, 11.238, 3.49], [5.496, 9.487, 7.653], [12.722, 2.309, 9.606], [4.153, 9.66, 2.625], [8.887, 5.835, 7.006], [4.379, 10.945, 10.81], [3.664, 7.536, 12.544], [4.056, 0.17, 4.054], [6.608, 10.237, 11.191], [1.14, 1.276, 6.52], [12.228, 12.156, 8.017], [13.065, 9.056, 10.763], [11.98, 6.249, 3.374], [1.635, 3.103, 2.395], [6.561, 0.928, 11.878], [8.744, 12.384, 6.886], [1.352, 4.437, 12.326], [10.078, 10.272, 13.137], [6.457, 12.021, 1.348], [6.87, 2.421, 6.19], [9.945, 3.892, 0.994], [11.038, 8.364, 2.862], [0.568, 9.859, 0.925], [1.811, 10.41, 8.155], [7.666, 6.499, 2.926], [6.152, 4.626, 11.283], [6.08, 5.928, 4.582], [12.832, 3.163, 3.285], [6.118, 9.656, 3.966], [7.015, 2.756, 2.701], [5.077, 5.605, 7.824], [1.376, 6.418, 8.755], [3.248, 2.681, 9.242]]}}, "structure_relaxed_by_dft": {"cubic_cell_side_angstrom": 13.349, "positions_angstrom": {"As": [[7.594, 12.545, 12.585], [6.687, 7.992, 9.347], [5.201, 3.859, 3.724], [1.077, 2.47, 13.231], [1.319, 10.961, 12.419], [9.415, 6.028, 9.569], [12.753, 6.726, 5.209], [4.744, 11.782, 6.066], [3.119, 9.03, 9.635], [7.393, 10.143, 1.746]], "Sb": [[3.537, 7.014, 6.162], [3.633, 5.11, 10.082], [7.155, 12.746, 9.104], [5.822, 6.812, 13.223], [1.158, 0.639, 8.991], [1.205, 4.552, 7.284], [7.949, 13.311, 4.731], [11.596, 11.45, 9.915], [8.895, 8.122, 6.495], [11.902, 8.483, 0.207], [10.796, 1.766, 8.523], [9.21, 4.421, 3.228], [2.388, 6.125, 1.453], [10.828, 12.044, 1.028], [4.344, 2.191, 7.448], [11.529, 4.662, 11.742]], "Se": [[2.334, 4.974, 4.941], [4.525, 12.9, 8.225], [9.202, 0.59, 0.402], [8.903, 9.003, 8.994], [9.695, 6.172, 12.903], [11.914, 0.416, 3.613], [7.372, 1.95, 8.411], [13.007, 12.664, 11.74], [9.54, 3.603, 10.322], [10.226, 1.293, 4.991], [2.283, 12.999, 1.536], [11.826, 6.396, 9.835], [2.573, 10.676, 6.087], [11.444, 8.487, 6.258], [4.607, 4.689, 1.494], [2.172, 0.408, 3.757], [3.21, 1.416, 0.301], [2.783, 8.03, 3.456], [9.883, 0.055, 10.296], [12.176, 4.622, 6.21], [9.296, 11.025, 2.99], [5.308, 9.182, 7.895], [12.975, 2.654, 9.692], [3.918, 10.018, 2.992], [8.86, 5.604, 7.275], [4.433, 10.604, 11.039], [3.429, 7.737, 13.06], [4.439, 0.257, 4.44], [6.249, 9.22, 11.527], [1.777, 1.652, 6.662], [12.452, 12.811, 7.762], [0.776, 9.226, 10.906], [11.717, 6.169, 2.992], [0.386, 3.277, 2.078], [6.323, 0.808, 11.45], [8.325, 11.799, 6.735], [1.763, 4.593, 12.406], [10.09, 10.159, 12.651], [6.108, 12.06, 1.071], [7.394, 2.262, 6.041], [8.749, 4.307, 0.639], [10.842, 8.352, 2.599], [0.387, 10.094, 1.123], [1.825, 10.638, 8.315], [7.78, 6.62, 3.33], [5.935, 5.067, 11.338], [6.274, 5.706, 4.882], [11.729, 2.12, 1.947], [6.127, 9.772, 3.806], [7.104, 2.685, 2.87], [4.885, 5.169, 7.748], [1.382, 7.25, 7.631], [3.584, 2.492, 9.964]]}}, "notes_on_the_results": {"why_null": "Values of r2scan_gap_ev and hse06_gap_ev that aren't known to be sound are left out."}, "run_times": ["the first learned potential's quench at 0.5 K/ps in LAMMPS, 4 melts to a run, 4 runs (400 atoms): 6,451 to 6,506 s each on 4 vCPUs (AMD EPYC).", "the second learned potential's quench at 0.5 K/ps in LAMMPS, 16 melts to a run: 7,286 s on 16 vCPUs (AMD EPYC).", "the second learned potential's quench of small cells in LAMMPS, 6 cells to a run: 143 s on 8 vCPUs (AMD EPYC).", "r²SCAN-D3 relaxation of the atoms in the DFT code, 6 cells to a run: 703 s on 16 vCPUs (Intel Xeon).", "HSE06 single point, 6 cells to a run: 178 s on 16 vCPUs (AMD EPYC).", "r²SCAN-D3 single point, 6 cells to a run: 116 s on 16 vCPUs (Intel Xeon)."]}